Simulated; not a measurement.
{"formula": "La2In3Ge3", "space_group": "Pmmm", "property": "plasma frequency and Fermi velocity", "method": {"name": "r²SCAN", "program": "The DFT code and BoltzTraP2 26.3.1", "known_error": "In our tests on 28 metals, its plasma frequencies missed the measured ones by 13% in the median and were mostly too high, most of all in the magnets Fe and FeSn, at 1.7 and 2.6 times the measured."}, "notes": ["BoltzTraP2 interpolated the bands from 3240 irreducible k-points. The sums over the Fermi surface are at 300 K, without spin–orbit coupling. The plasma frequency is Drude's, unscreened. All electrons are taken to have one mean free path λ, which isn't calculated. Correlations that make electrons heavier are left out."], "values": {"plasma_frequency_eV": 5.99, "rms_fermi_velocity_1e5_m_per_s": 8.3, "resistivity_times_mean_free_path_1e-16_ohm_m2": 12.2, "lowest_plasma_frequency_eV": 5.93, "highest_plasma_frequency_eV": 6.11, "resistivity_times_mean_free_path_along_best_axis_1e-16_ohm_m2": 11.6, "resistivity_times_mean_free_path_along_worst_axis_1e-16_ohm_m2": 12.6}, "structure": {"cell": {"a": 4.614, "b": 4.819, "c": 8.792}, "sites": [["La", "2q", 0, 0, 0.2606], ["In", "1e", 0, 0.5, 0], ["In", "2t", 0.5, 0.5, 0.261], ["Ge", "1b", 0.5, 0, 0], ["Ge", "1d", 0.5, 0, 0.5], ["Ge", "1g", 0, 0.5, 0.5]], "relaxed_in": "r²SCAN", "starting_structure": "a guess, made by putting other elements into another crystal's structure, and relaxing or resizing it with learned potentials"}, "ground_state": {"method": "r²SCAN", "program": "dft", "energy_above_hull_meV_per_atom": 81, "magnetic_order": "none"}, "notes_on_the_results": {"notes": ["The plasma frequency is 6.11 eV along b, 5.94 along a and 5.93 along c, with a root mean square of 5.99. On their own k-mesh, these sums have 0.49 states per eV and atom at the Fermi level.", "The resistivity times λ is 11.6 × 10⁻¹⁶ Ω m² along b, 12.4 along a and 12.6 along c, with a harmonic mean of 12.2."]}, "run_times": {"this_property": ["r²SCAN single point with band energies (8 atoms, 216 k-points, bands at 80 k-points): 25 s on 4 vCPUs (AMD EPYC).", "r²SCAN single point with band energies, 9 runs (8 atoms, 216 k-points): from 13 s (bands at 472 k-points) to 37 s (bands at 1,620 k-points) on 16 vCPUs (AMD EPYC), summing to 3.4 min.", "BoltzTraP2, band interpolation and Boltzmann transport, 4 runs (8 atoms, 5 bands): from 9 s (80 irreducible k-points) to 14 s (1,238 irreducible k-points) on 4 vCPUs (AMD EPYC), summing to 41 s.", "BoltzTraP2, band interpolation and Boltzmann transport (8 atoms, 5 bands, 3,240 irreducible k-points): 48 s on 32 vCPUs (AMD EPYC).", "Together these used 85 vCPU-minutes."]}}